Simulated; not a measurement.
{"material": "I4/mmm WSi₂(101) on I-42d CuAlSe₂(101)", "family": "metals on semiconductors and insulators", "design": {"substrate": "CuAlSe2", "film": "WSi2", "fit": 1}, "method": "One abrupt interface between two stoichiometric slabs in vacuum, at 0 K, with the film strained to the substrate. Indices are on the axes of each space group's standard setting. Each crystal was relaxed beforehand in r²SCAN+rVV10 in VASP. The learned potential PET-MAD ranked its faces and endings, and with D3 chose the arrangement, and but for magnetic metals and some other magnets set the film's thinning and inner displacements and each slab's far face, which DFT holds as they are. r²SCAN+rVV10 in our DFT code (PAW, 480 eV, dipole correction) relaxed up to 6 Å on each side of the interface, and the same atoms of each slab alone, for up to three pairs of endings. The values are those of the pair with the highest work of separation less the cost of its two cuts, which is the potential's less what the bare slabs gain in DFT. Band edges are those of the unstrained bulk crystals in HSE06, plus any spin–orbit shift from r²SCAN in VASP, lined up by the atoms' potentials in each slab's middle, and followed to the interface along any field there.", "check_against_measurements": {"summary": "The barriers were compared with published measurements on 249 pairs, whatever face was measured and with a pair's two barriers related by its measured gap, and were 0.45 eV off for electrons and 0.53 for holes (root mean square), with the largest misses on wide gaps. Their differences between two substrates under one metal beat predicting none, though for electrons only narrowly without the gaps of over 5 eV, but those between two metals on one substrate didn't: they were 0.44 eV off against 0.38, though 70% of those measured at 0.2 eV or more had the right sign. The works were compared with those of 62 pairs, mostly from liquid drops on ceramics or glass and then raised by 28% (the median by which the solid metals' calculated surface energies exceed their liquids' measured surface tensions), and were 0.76 J/m² too high on average, most of all on nitrides, SiC and diamond, and their differences were worse than predicting none (1.04 against 0.54 J/m²). The dipole is unchecked. Where two metals' barriers were calculated to differ by 0.65 eV or more, the measured difference was typically a third of that, so a ranking of metals is the calculation's, and may not hold in real contacts. The 25 electron barriers that were calculated at 0.6 eV or less, with 1.5 eV or more for holes, were 0.5 eV too low on average. About a fifth of the library was added after this comparison: most of its magnets, ordered alloys and semimetals, every crystal of over 24 atoms, and those with Pr, Nd or a noble gas. Eleven electron barriers with those metals, seven of them Cr's, were then 0.77 eV off, or 0.43 without Cr on BN, which was 2.2 eV too low. Three more were stopped unfinished.", "properties": {"electron barrier": {"bar": "missed, with an error in a change of substrate of 0.63 eV, against a bar of 0.40 and 1.31 for predicting no change", "least_change_taken_as_resolved": "0.65 eV"}, "hole barrier": {"bar": "missed, with an error in a change of substrate of 0.80 eV, against a bar of 0.40 and 1.71 for predicting no change", "least_change_taken_as_resolved": "0.8 eV"}}, "failed": {"a barrier's change between two metals on one substrate": "an error of 0.44 eV, against a bar of 0.40 and 0.38 for predicting no change", "work of separation": "an error in a change of 1.04 J/m², against a bar of 0.45 and 0.54 for predicting no change"}}, "known_limit": "Against measurements of liquid metals on crystals with a gap, this method's works of separation did worse than predicting no change. They are those of ideal, clean faces, and can be many times the measured ones, above all on diamond, SiC and nitrides. Our DFT code often warns that a k-mesh, which is shifted off Γ, lacks the crystal's symmetry. For 107 bulk crystals with that warning, the HSE06 gaps were within 0.1 eV of VASP's. Its effect on the slabs is untested.", "warnings": ["Nothing tests how far the two crystals would react in time, or whether this interface could be grown. Other faces, endings or oxygen contents can give very different values."], "caution": "Some of these results are doubtful; see the notes after them.", "substrate": {"formula": "CuAlSe2", "space_group": "I-42d", "lattice_lengths_A": [5.575, 5.575, 11.013], "face": "(101)", "cells_in_the_ending": 1, "outer_planes_before_relaxing": "Cu, Se at 0.6 Å, Cu at 1.2 Å, Se at 1.9 Å", "on_the_relaxed_bare_face": "each element's outermost atom lies at a depth of 0.0 Å for Se, 0.7 Å for Cu and 2.1 Å for Al", "hse06_gap_eV": 2.31, "r2scan_rvv10_gap_without_spin_orbit_coupling_eV": 1.52, "spin_orbit_coupling_included": true, "bare_ionisation_energy_eV": 5.85, "bare_electron_affinity_eV": 3.54}, "film": {"formula": "WSi2", "space_group": "I4/mmm", "lattice_lengths_A": [3.204, 3.204, 7.795], "face": "(101)", "cells_in_the_ending": 1, "outer_planes_before_relaxing": "Si, W at 1.0 Å, Si at 2.0 Å, Si at 3.0 Å", "on_the_relaxed_bare_face": "each element's outermost atom lies at a depth of 0.0 Å for Si and 1.0 Å for W", "note": "The lattice lengths are the unstrained crystal's, and the bare levels the strained film's.", "bare_work_function_eV": 5.17}, "fit": "8 cells of WSi₂(101) on 3 of CuAlSe₂(101), with [1-2-1] along [1-3-1], in 103.2 Å² and 216 atoms; the film is strained by −0.8% and −3.7% in the plane and +1.4% along its normal", "values": {"electron_barrier_eV": 1.14, "hole_barrier_eV": 1.17, "work_of_separation_J_per_m2": 1.25, "shortest_distance_across_A": 2.27, "interface_dipole_eV": 0.49}, "standard_errors": {}, "definitions": {"electron_barrier_eV": "The substrate's conduction edge less the Fermi level.", "hole_barrier_eV": "The Fermi level less the substrate's valence edge.", "work_of_separation_J_per_m2": "The energy to part the interface into two relaxed slabs, with the film still strained.", "shortest_distance_across_A": "The shortest distance between an atom of the substrate and one of the film.", "interface_dipole_eV": "How far joining raises the film's levels against the substrate's, from where a common vacuum level puts them."}, "search": ["the learned potential PET-MAD, with D3's dispersion, relaxed 32 placings of 2 pairs of endings, and has a work of separation of 1.40 J/m² for this one", "CuAlSe₂ ends, before relaxing and in one cell of its face, in Cu, Se at 0.6 Å, Cu at 1.2 Å, Se at 1.9 Å", "WSi₂ ends, before relaxing and in one cell of its face, in Si, W at 1.0 Å, Si at 2.0 Å, Si at 3.0 Å"], "other_endings": ["in the same DFT with CuAlSe₂ ending in Se, Al at 0.6 Å, Se at 1.2 Å, Al at 1.9 Å, which ranks 0.45 J/m² behind: electron barrier 1.21 eV, hole barrier 1.10 eV, dipole +0.20 eV and work of separation 0.79 J/m², with a bare ionisation energy of 6.06 eV for CuAlSe₂ and Si–Se nearest across (its joined cell's furthest atom, of Al, moved 1.15 Å; less sure, for the start of a reaction or of mixing)"], "bonding": "shortest distance across 2.27 Å (Si–Cu, the film's atom first); contacts within 1.17 times their covalent radii and 0.7 Å of both atoms' shortest: Si–Cu 12.6 per nm² at 2.27–2.77 Å, Si–Se 3.9 per nm² at 2.44–2.62 Å, W–Cu 7.7 per nm² at 2.67–2.87 Å, W–Se 1.9 per nm² at 2.78–2.92 Å", "structure": {"cell_A": [[8.363, 6.172, 0.0], [-8.363, 6.172, 0.0], [0.0, 0.0, 50.4]], "symbols": "Se Al Se Al Se Cu Se Cu Se Al Se Al Se Cu Se Cu Se Al Se Al Se Cu Se Cu Se Al Se Al Se Cu Se Cu Se Al Se Al Se Cu Se Cu Se Al Se Al Se Cu Se Cu Se Al Se Al Se Cu Se Cu Se Al Se Al Se Cu Se Cu Se Al Se Al Se Cu Se Cu Se Al Se Al Se Cu Se Cu Se Al Se Al Se Cu Se Cu Se Al Se Al Se Cu Se Cu Se Al Se Al Se Cu Se Cu Se Al Se Al Se Cu Se Cu Se Al Se Al Se Cu Se Cu Si W Si Si W Si Si W Si Si W Si Si W Si Si W Si Si W Si Si W Si Si W Si Si W Si Si W Si Si W Si Si W Si Si W Si Si W Si Si W Si Si W Si Si W Si Si W Si Si W Si Si W Si Si W Si Si W Si Si W Si Si W Si Si W Si Si W Si Si W Si Si W Si Si W Si Si W Si Si W Si", "substrate_atoms": 120, "positions_from_the_learned_potential_A": [[-6.95, 5.33, 7.19], [-0.45, 7.01, 8.43], [-1.44, 9.1, 8.15], [0.01, 10.82, 8.93], [1.49, 6.59, 9.69], [2.96, 8.47, 10.13], [1.38, 10.24, 10.84], [-5.62, 5.96, 11.42], [-1.38, 7.85, 12.11], [-0.0, 9.7, 12.71], [-4.17, 5.39, 13.33], [2.79, 7.25, 13.95], [1.39, 9.1, 14.56], [-5.58, 4.79, 15.2], [-1.41, 6.65, 15.82], [-0.0, 8.5, 16.44], [-4.18, 4.2, 17.07], [-0.0, 12.22, 17.68], [1.41, 7.91, 18.31], [2.79, 9.76, 18.93], [-6.97, 5.44, 19.54], [-0.0, 7.31, 20.17], [-1.41, 9.16, 20.79], [-0.0, 11.02, 21.41], [1.39, 6.71, 22.05], [2.79, 8.57, 22.66], [1.41, 10.42, 23.28], [-5.58, 6.11, 23.9], [-1.39, 7.96, 24.51], [-0.0, 9.83, 25.14], [-4.19, 5.51, 25.77], [2.9, 7.27, 26.44], [1.47, 9.17, 26.9], [-5.6, 4.88, 27.58], [-1.31, 6.68, 28.53], [0.04, 8.67, 28.72], [-4.08, 4.46, 29.34], [-1.67, 6.27, 31.16], [1.55, 8.36, 30.58], [-5.63, 4.53, 31.21], [4.2, 5.33, 7.19], [-6.02, 7.01, 8.43], [1.35, 2.93, 8.15], [2.8, 4.65, 8.93], [-4.08, 6.59, 9.69], [-2.61, 8.47, 10.13], [4.17, 4.07, 10.84], [5.53, 5.96, 11.42], [1.4, 1.68, 12.11], [2.79, 3.53, 12.71], [6.98, 5.39, 13.33], [-2.79, 7.25, 13.95], [-4.18, 9.1, 14.56], [5.58, 4.79, 15.2], [-6.98, 6.65, 15.82], [2.79, 2.33, 16.44], [-1.39, 10.37, 17.07], [2.79, 6.05, 17.68], [-4.17, 7.91, 18.31], [-2.79, 9.76, 18.93], [4.18, 5.44, 19.54], [-5.58, 7.31, 20.17], [1.38, 2.99, 20.79], [2.79, 4.85, 21.41], [-4.18, 6.71, 22.05], [-2.79, 8.57, 22.66], [4.19, 4.25, 23.28], [5.58, 6.11, 23.9], [1.39, 1.79, 24.51], [2.79, 3.65, 25.14], [6.96, 5.51, 25.77], [-2.63, 7.24, 26.52], [-4.06, 9.18, 26.86], [5.55, 4.9, 27.61], [-6.97, 6.73, 28.32], [2.85, 2.44, 28.63], [-1.24, 10.54, 29.34], [-7.56, 6.22, 30.69], [-4.0, 7.99, 30.35], [-1.86, 9.22, 31.24], [-1.38, 5.33, 7.19], [5.13, 7.01, 8.43], [4.14, 9.1, 8.15], [-2.78, 4.65, 8.93], [7.07, 6.59, 9.69], [0.18, 2.3, 10.13], [-1.41, 4.07, 10.84], [-0.04, 5.96, 11.42], [4.19, 7.85, 12.11], [-2.79, 3.53, 12.71], [1.41, 5.39, 13.33], [-0.0, 1.07, 13.95], [-1.39, 2.93, 14.56], [-0.0, 4.79, 15.2], [4.17, 6.65, 15.82], [-2.79, 2.33, 16.44], [1.39, 4.2, 17.07], [-2.79, 6.05, 17.68], [-1.38, 1.73, 18.31], [-0.0, 3.59, 18.93], [-1.39, 5.44, 19.54], [5.58, 7.31, 20.17], [4.17, 9.16, 20.79], [-2.79, 4.85, 21.41], [6.97, 6.71, 22.05], [-0.0, 2.39, 22.66], [-1.38, 4.25, 23.28], [-0.0, 6.11, 23.9], [4.18, 7.96, 24.51], [-2.79, 3.65, 25.14], [1.38, 5.51, 25.77], [0.01, 1.17, 26.41], [-1.4, 3.03, 27.04], [-0.0, 4.9, 27.61], [4.14, 6.69, 28.4], [-2.86, 2.46, 28.86], [1.61, 4.38, 29.31], [2.78, 6.26, 30.59], [-1.55, 1.57, 30.69], [0.46, 3.05, 30.82], [-1.17, 7.73, 43.21], [1.22, 7.73, 42.21], [-0.57, 6.19, 41.31], [-2.35, 7.73, 40.29], [0.04, 7.73, 39.27], [-1.75, 6.19, 38.29], [0.63, 6.19, 37.29], [-1.17, 7.73, 36.31], [1.24, 7.73, 35.29], [-0.55, 6.19, 34.36], [1.83, 9.23, 33.29], [0.01, 7.58, 32.32], [-5.35, 6.18, 43.21], [-2.96, 6.19, 42.21], [-4.75, 4.64, 41.31], [-6.53, 6.19, 40.29], [-4.14, 6.19, 39.27], [-5.93, 4.65, 38.29], [-3.56, 4.64, 37.29], [-5.36, 6.19, 36.29], [-2.98, 6.19, 35.3], [-4.75, 4.64, 34.31], [-2.34, 7.74, 33.4], [-4.13, 6.19, 32.32], [3.01, 6.18, 43.21], [5.4, 6.19, 42.21], [3.61, 4.64, 41.31], [1.83, 6.19, 40.29], [4.23, 6.19, 39.27], [2.43, 4.65, 38.29], [4.81, 4.65, 37.29], [3.02, 6.19, 36.3], [5.41, 6.2, 35.28], [3.62, 4.66, 34.31], [6.02, 7.72, 33.29], [4.25, 6.07, 32.33], [-1.17, 4.64, 43.21], [1.22, 4.64, 42.21], [-0.57, 3.1, 41.31], [-2.35, 4.65, 40.29], [0.04, 4.65, 39.27], [-1.75, 3.1, 38.29], [0.63, 3.1, 37.28], [-1.17, 4.65, 36.31], [1.23, 4.64, 35.3], [-0.58, 3.16, 34.27], [1.83, 6.17, 33.4], [-0.0, 4.8, 32.33], [3.01, 9.27, 43.21], [-2.96, 3.1, 42.21], [3.61, 7.73, 41.31], [1.83, 9.28, 40.29], [-4.14, 3.1, 39.27], [2.43, 7.73, 38.29], [4.81, 7.73, 37.29], [3.01, 9.27, 36.29], [-2.96, 3.09, 35.27], [3.63, 7.7, 34.24], [-2.36, 4.69, 33.39], [-4.07, 3.16, 32.45], [3.01, 3.1, 43.21], [-2.96, 9.27, 42.21], [-4.75, 7.73, 41.31], [1.83, 3.1, 40.29], [-4.14, 9.28, 39.27], [-5.93, 7.73, 38.29], [-3.56, 7.73, 37.29], [3.01, 3.1, 36.31], [-2.96, 9.27, 35.3], [-4.76, 7.74, 34.22], [6.01, 4.61, 33.4], [4.18, 3.16, 32.33], [-1.17, 1.55, 43.21], [1.22, 1.56, 42.21], [7.79, 6.19, 41.31], [6.01, 7.73, 40.29], [0.04, 1.56, 39.27], [6.61, 6.19, 38.29], [-7.74, 6.19, 37.28], [-1.17, 1.56, 36.28], [1.23, 1.57, 35.25], [7.79, 6.15, 34.29], [1.81, 3.15, 33.37], [0.14, 1.56, 32.52], [-1.17, 10.81, 43.21], [1.22, 10.81, 42.21], [-0.57, 9.27, 41.31], [6.01, 4.65, 40.29], [0.04, 10.82, 39.27], [-1.75, 9.27, 38.29], [0.63, 9.28, 37.29], [-1.16, 10.82, 36.3], [1.23, 10.8, 35.25], [-0.54, 9.24, 34.29], [-6.53, 6.14, 33.31], [-0.01, 10.79, 32.39]], "relaxed_positions_A": [[-6.95, 5.33, 7.19], [-0.45, 7.01, 8.43], [-1.44, 9.1, 8.15], [0.01, 10.82, 8.93], [1.49, 6.59, 9.69], [2.96, 8.47, 10.13], [1.38, 10.24, 10.84], [-5.62, 5.96, 11.42], [-1.38, 7.85, 12.11], [0.0, 9.7, 12.71], [-4.17, 5.39, 13.33], [2.79, 7.25, 13.95], [1.39, 9.1, 14.56], [-5.58, 4.79, 15.2], [-1.41, 6.65, 15.82], [0.0, 8.5, 16.44], [-4.18, 4.2, 17.07], [0.0, 12.22, 17.68], [1.41, 7.91, 18.31], [2.79, 9.76, 18.93], [-6.97, 5.44, 19.54], [0.0, 7.31, 20.17], [-1.41, 9.16, 20.79], [0.0, 11.02, 21.41], [1.39, 6.71, 22.05], [2.79, 8.57, 22.66], [1.41, 10.42, 23.28], [-5.58, 6.11, 23.9], [-1.39, 7.96, 24.51], [0.0, 9.83, 25.14], [-4.19, 5.51, 25.77], [2.89, 7.28, 26.44], [1.46, 9.17, 26.89], [-5.58, 4.86, 27.6], [-1.3, 6.67, 28.49], [0.04, 8.65, 28.73], [-4.05, 4.43, 29.36], [-1.67, 6.33, 31.23], [1.6, 8.42, 30.55], [-5.65, 4.55, 31.23], [4.2, 5.33, 7.19], [-6.02, 7.01, 8.43], [1.35, 2.93, 8.15], [2.8, 4.65, 8.93], [-4.08, 6.59, 9.69], [-2.61, 8.47, 10.13], [4.17, 4.07, 10.84], [5.53, 5.96, 11.42], [1.4, 1.68, 12.11], [2.79, 3.53, 12.71], [6.98, 5.39, 13.33], [-2.79, 7.25, 13.95], [-4.18, 9.1, 14.56], [5.58, 4.79, 15.2], [-6.98, 6.65, 15.82], [2.79, 2.33, 16.44], [-1.39, 10.37, 17.07], [2.79, 6.05, 17.68], [-4.17, 7.91, 18.31], [-2.79, 9.76, 18.93], [4.18, 5.44, 19.54], [-5.58, 7.31, 20.17], [1.38, 2.99, 20.79], [2.79, 4.85, 21.41], [-4.18, 6.71, 22.05], [-2.79, 8.57, 22.66], [4.19, 4.25, 23.28], [5.58, 6.11, 23.9], [1.39, 1.79, 24.51], [2.79, 3.65, 25.14], [6.96, 5.51, 25.77], [-2.63, 7.25, 26.52], [-4.07, 9.17, 26.87], [5.56, 4.89, 27.62], [-6.97, 6.7, 28.35], [2.85, 2.41, 28.66], [-1.24, 10.52, 29.34], [-7.6, 6.2, 30.73], [-3.97, 7.91, 30.36], [-1.91, 9.14, 31.24], [-1.38, 5.33, 7.19], [5.13, 7.01, 8.43], [4.14, 9.1, 8.15], [-2.78, 4.65, 8.93], [7.07, 6.59, 9.69], [0.18, 2.3, 10.13], [-1.41, 4.07, 10.84], [-0.04, 5.96, 11.42], [4.19, 7.85, 12.11], [-2.79, 3.53, 12.71], [1.41, 5.39, 13.33], [0.0, 1.07, 13.95], [-1.39, 2.93, 14.56], [0.0, 4.79, 15.2], [4.17, 6.65, 15.82], [-2.79, 2.33, 16.44], [1.39, 4.2, 17.07], [-2.79, 6.05, 17.68], [-1.38, 1.73, 18.31], [0.0, 3.59, 18.93], [-1.39, 5.44, 19.54], [5.58, 7.31, 20.17], [4.17, 9.16, 20.79], [-2.79, 4.85, 21.41], [6.97, 6.71, 22.05], [0.0, 2.39, 22.66], [-1.38, 4.25, 23.28], [0.0, 6.11, 23.9], [4.18, 7.96, 24.51], [-2.79, 3.65, 25.14], [1.38, 5.51, 25.77], [0.03, 1.16, 26.42], [-1.38, 3.02, 27.02], [0.01, 4.89, 27.61], [4.15, 6.7, 28.39], [-2.83, 2.45, 28.86], [1.62, 4.37, 29.3], [2.81, 6.29, 30.61], [-1.52, 1.52, 30.69], [0.48, 3.08, 30.86], [-1.2, 7.73, 43.29], [1.19, 7.73, 42.29], [-0.6, 6.19, 41.38], [-2.38, 7.74, 40.37], [0.01, 7.74, 39.34], [-1.78, 6.19, 38.36], [0.61, 6.2, 37.36], [-1.2, 7.75, 36.37], [1.2, 7.74, 35.34], [-0.59, 6.21, 34.39], [1.8, 9.25, 33.34], [-0.01, 7.63, 32.37], [-5.38, 6.19, 43.29], [-2.99, 6.19, 42.29], [-4.78, 4.65, 41.38], [-6.56, 6.19, 40.37], [-4.17, 6.2, 39.34], [-5.96, 4.65, 38.36], [-3.58, 4.65, 37.35], [-5.39, 6.2, 36.36], [-3.01, 6.2, 35.37], [-4.78, 4.65, 34.35], [-2.37, 7.74, 33.47], [-4.15, 6.22, 32.35], [2.98, 6.19, 43.29], [5.37, 6.19, 42.29], [3.58, 4.65, 41.38], [1.8, 6.19, 40.37], [4.19, 6.2, 39.34], [2.4, 4.65, 38.36], [4.79, 4.65, 37.35], [2.99, 6.2, 36.36], [5.37, 6.2, 35.33], [3.59, 4.66, 34.33], [5.98, 7.73, 33.33], [4.23, 6.09, 32.38], [-1.2, 4.64, 43.29], [1.19, 4.65, 42.29], [-0.6, 3.1, 41.38], [-2.38, 4.65, 40.37], [0.01, 4.65, 39.34], [-1.78, 3.11, 38.36], [0.6, 3.1, 37.35], [-1.2, 4.65, 36.37], [1.19, 4.64, 35.35], [-0.61, 3.17, 34.29], [1.81, 6.19, 33.44], [0.01, 4.79, 32.38], [2.98, 9.27, 43.29], [-2.99, 3.1, 42.29], [3.58, 7.73, 41.38], [1.8, 9.28, 40.37], [-4.17, 3.11, 39.34], [2.4, 7.74, 38.36], [4.79, 7.74, 37.35], [2.99, 9.28, 36.35], [-2.99, 3.1, 35.32], [3.6, 7.71, 34.27], [-2.38, 4.71, 33.41], [-4.09, 3.19, 32.49], [2.98, 3.1, 43.29], [-2.99, 9.28, 42.29], [-4.78, 7.73, 41.38], [1.8, 3.11, 40.37], [-4.17, 9.28, 39.34], [-5.96, 7.74, 38.36], [-3.58, 7.74, 37.36], [2.98, 3.11, 36.37], [-3.01, 9.28, 35.37], [-4.79, 7.74, 34.26], [5.99, 4.6, 33.43], [4.16, 3.14, 32.35], [-1.2, 1.56, 43.29], [1.19, 1.56, 42.29], [7.76, 6.19, 41.38], [5.98, 7.74, 40.37], [0.01, 1.57, 39.34], [6.58, 6.19, 38.36], [-7.76, 6.19, 37.34], [-1.2, 1.56, 36.33], [1.2, 1.58, 35.32], [7.75, 6.16, 34.31], [1.8, 3.15, 33.41], [0.12, 1.6, 32.55], [-1.2, 10.82, 43.29], [1.19, 10.82, 42.29], [-0.6, 9.28, 41.38], [5.98, 4.65, 40.37], [0.01, 10.82, 39.34], [-1.78, 9.28, 38.36], [0.61, 9.28, 37.35], [-1.19, 10.82, 36.36], [1.19, 10.82, 35.31], [-0.58, 9.24, 34.32], [-6.56, 6.14, 33.33], [-0.04, 10.8, 32.43]], "largest_force_eV_per_A": 0.032}, "notes_on_the_results": {"warnings": ["The joined cell has rearranged, moving an atom of Cu in CuAlSe₂ by 1.6 Å, and another search could end elsewhere."]}, "run_times": ["structure search with the learned potential PET-MAD and D3 (216 atoms): 381 s on 16 vCPUs (Intel Xeon).", "r²SCAN+rVV10 potentials and edges of a bulk crystal in our DFT code (8 atoms): 7 s on 16 vCPUs (AMD EPYC).", "HSE06 band edges of a bulk crystal in our DFT code (8 atoms): 10 s on 16 vCPUs (AMD EPYC).", "r²SCAN+rVV10 relaxation of a slab in our DFT code, 5 runs (96 to 216 atoms): 68 to 942 s each on 16 vCPUs (AMD EPYC, Intel Xeon).", "r²SCAN+rVV10 single point of a slab in our DFT code, 2 runs (216 atoms): 446 to 524 s each on 60 vCPUs (Intel Xeon).", "r²SCAN+rVV10 single point of a slab in our DFT code, 3 runs (96 to 120 atoms): 71 to 468 s each on 16 vCPUs (AMD EPYC)."]}